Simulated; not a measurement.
{"film": "amorphous In–Ga–Zn oxide (In:Ga:Zn = 1:3:2)", "defect": "one Cl in place of an O", "series": "Cl atoms in place of O in amorphous In–Ga–Zn oxide (In:Ga:Zn = 1:3:2), from site to site", "method": "Plane-wave PAW DFT in our DFT code, at the one k-point (¼, ¼, ¼) and at the film's own fixed lattice. r²SCAN found the structures, with the middle of a smooth cutoff at 330 eV in the searches and then at 540 eV. HSE06, DD-PBE0 and HISS are single points at those structures, at 510 eV. DD-PBE0 has 1/ε∞ = 0.294 of exact exchange, by the film's calculated ε∞, and HISS is a double range-separated hybrid. An even number of electrons was relaxed without spin, and then tested for a lower magnetic state in r²SCAN, but not in the hybrids. \"HSE06, relaxed\" is no single point, but has each structure converged again in HSE06. At each charge DFT relaxed starting structures about the site. Where a first round of those gave a form of the wanted sort, with an even number of electrons, a learned potential proposed more. The lowest form of that sort was taken, which needn't be the lowest in the cell. Where hops were searched, it then settled, step by step, into any lower minimum that it reaches with its charge kept, either over less than 0.2 eV or, if that minimum is no hop away, by a way no higher than its lowest hop. The film wasn't annealed about it. At +1 it's the ion Cl⁻ at the chosen O's site, or within 2.5 Å of it. At −1, r²SCAN searched for a form that traps two further electrons on metals, of which one lies within 4.2 Å of that site or of the ion. Where there is none, or the level (+1/−1) lies over the conduction edge, it's a shallow donor as far as this search shows, and any such trap is at most metastable. Its starts had the ion at or beside its site, so that form and level are for an ion that has had no time to diffuse away. Parting into a neutral vacancy and a distant ion is often lower, and is estimated apart, where both were calculated. That adds the vacancy's formation energy to that of the added ion that is its cell's lowest in r²SCAN, with no interaction or barrier. Charge 0 wasn't searched, since all three traps of one electron that we tested gave it to the band in a larger cell. A hop moves the defect by over 1.5 Å, or changes which anions are bonded to each other. It keeps its charge all the way, and in r²SCAN has a barrier back of at least 0.15 eV. Ways on which the charge leaves for a band weren't aimed at, and don't count. A move of under 2.5 Å counts only if the ion both loses a metal and gains one. Changing places with an O was hardly searched. A hop may only cross the void that it's in, and leaving that can take several times as much, so the lowest doesn't show how mobile it is. Its hops were aimed at places between the film's atoms. Most leave its own site vacant, though an O may move in. Those by way of a second vacancy, which may be far lower, weren't searched. A hop's barrier is r²SCAN's highest saddle over the start, with no zero-point energy or correction for images. Where it has several, those within 0.1 eV of that one were tested too, and some lower ones, as where its prefactor is large. Its rate adds the waiting time over any of them that lengthens the wait by a quarter or more in some method. An untested one may still be the slowest. A rate is along that one way, and counts no time in any minimum but the start. A hop's end may fall further. A single hop may be undone, so these aren't the activation energies of diffusion. Climbing-image nudged elastic bands (NEBs) ran towards the likeliest neighbouring minima. A saddle was sought at each hump, and any that converged was relaxed down both sides, until saddles, or NEBs with no hump, joined the two ends, or a few rounds had run. The lowest hops found are given, with each sort of end in turn. Rates are from harmonic transition-state theory with quantum modes and no thermal expansion, times Skodje and Truhlar's tunnelling factor for a parabolic barrier. A prefactor is one saddle's rate divided by exp(−barrier/kT), so it includes the zero-point energy, which the barrier leaves out. Every method's rate has r²SCAN's prefactor, in which any other mode within 15 cm⁻¹ of zero counts as 15. The modes are the whole cell's, at the lower cutoff. Structures and charges are r²SCAN's. A way that was still unjoined after a few rounds of NEBs was dropped, unless those put it under every joined hop, in which case more were run. In, Ga and Zn count as bonded to O, F or N within 2.65, 2.35 and 2.5 Å, and to Cl within 0.35 more. Two anions are bonded within 2.1 Å, or 2.3 with Cl. A metal's count of O leaves out an added O₂. Its bond to O is broken or made if it passes that length by 0.15 Å on both sides.", "film's_making": "The film is modelled by 8 cubic, periodic and stoichiometric cells of 168 atoms, with no surface and no hydrogen of their own. A learned potential cooled each from a melt, at 10 K/ps from 1,900 to 700 K, at no pressure. r²SCAN relaxed the cells to zero pressure, though a cube keeps a shear stress of about 1 GPa, and aged them: it put a vacancy (neutral, and +2) or a proton at each O, or a hydride beside each metal atom, relaxed, undid that and relaxed again, and kept any form that was over 0.04 eV lower with no O–O or metal–metal bond. A wider search can still find lower ones. A sputtered or ALD film isn't made so, and its structure may differ.", "known_errors": "At 14 sites of seven such defects in two compositions, r²SCAN's search was repeated with about twice the starts and paths. Two, of F and Cl in an O's place, found lower starts and hadn't ended. Of the others' 14 lowest barriers, eight stayed within 0.05 eV, and six fell, by 3 to 23%, so a lower hop is often missed. Converged again in cells four times as large, in r²SCAN at the lower cutoff, 13 barriers moved by 0.06 eV (root mean square; 4% of their mean), and one of them by about 20%. Another, which moves 26 atoms, didn't converge there. At the same structures, 94 r²SCAN barriers, none of them O₂'s, differed in VASP by 0.05 eV (root mean square; 4% of their mean), and the oxide ion's by 9%. Against the RPA at the same structures, 131 barriers of F, Cl, N₂ and the oxide ion differed by 8% in r²SCAN, 4% in HSE06, 5% in DD-PBE0 and 14% in HISS (root mean squares, over their mean of 1.3 eV). These defects' prefactors weren't tested, and nor was the harmonic approximation.", "lab_check": "We know of no measured barrier or rate that is surely this defect's, so these values are unchecked.", "cell": {"atoms": "In12 Ga36 Zn24 O96", "side_Å": 12.81, "film's_density_g/cm³": 5.48}, "site": "cell 2, site 85 (GaZn3), an O that was chosen at random, apart from its cell's others", "charges": [{"charge": "+1", "start": {"it_is": "a chloride ion", "its_anions": [{"atom": "Cl", "its_metals_(and_how_many_O_each_has)": "Ga at 2.24 Å (3 O), Zn at 2.56 Å (4 O), Zn at 2.76 Å (5 O)", "Bader_charge_e": -0.65}]}, "search": "54 relaxations at neighbouring places, 33 NEBs and 33 saddles, some of which may be the same", "hops": [{"hop": "Cl moves to another place", "its_move_Å": 2.24, "its_metals": {"kept": "Zn", "lost": "GaZn", "gained": "Ga2Zn"}, "from_its_site_at_the_start_and_the_end_Å": [0.9, 2.4], "an_O_ends_within_1_Å_of_where_it_was": false, "saddles_on_the_way": 5, "film's_change": {"furthest_move": "Cl by 2.24 Å", "move_over_0.5_Å": "1 Cl, 10 O, 3 Zn and 4 Ga", "bonds_broken": "1 In–O, 4 Ga–O and 5 Zn–O", "bonds_made": "5 Ga–O and 6 Zn–O"}, "saddle": {"its_unstable_mode_moves_most": "O", "its_anions": [{"atom": "Cl", "its_metals_(and_how_many_O_each_has)": "Zn at 2.36 Å (3 O), Zn at 2.47 Å (3 O), Ga at 2.57 Å (4 O)", "Bader_charge_e": -0.67}], "moving_O's_metals": "Ga at 1.82 Å (4 O), Ga at 1.83 Å (5 O), Zn at 2.38 Å (5 O)", "atoms_within_3.5_Å_of_the_moving_O_xyz": "O 0.00 0.00 0.00; Ga -0.94 -1.23 -0.95; Ga 0.69 0.42 1.64; Zn 1.67 0.21 -1.69; Zn -0.23 2.43 -0.60; O 0.91 2.23 0.93; O -0.07 -0.80 -2.51; O 0.00 -1.39 2.50; O -0.46 -2.89 -0.37; O 0.76 1.90 -2.24; Ga 0.17 -2.87 1.39; Cl -2.36 1.71 -1.33; O 2.55 0.07 2.14; O 3.17 0.84 -0.62; O -2.69 -1.38 -1.65", "imaginary_wavenumber_cm⁻¹": 82}, "end": {"it_is": "a chloride ion", "its_anions": [{"atom": "Cl", "its_metals_(and_how_many_O_each_has)": "Ga at 2.26 Å (3 O), Ga at 2.56 Å (4 O), Zn at 2.72 Å (4 O), Zn at 2.78 Å (4 O)", "Bader_charge_e": -0.66}]}, "end_over_the_start_eV": {"r²SCAN": 0.81, "HSE06": 0.9, "DD-PBE0": 0.96, "HISS": 1.16, "HSE06, relaxed": 0.89}, "barrier_eV": {"r²SCAN": 1.87, "HSE06": 1.89, "DD-PBE0": 1.89, "HISS": 2.01, "HSE06, relaxed": 1.89}, "barrier's_range_across_methods": {"eV": 0.14, "percent_of_their_mean": 7}, "zero-point_change_eV": -0.01, "rates": {"100 °C": {"prefactor_THz": 18.0, "log10_of_the_rate_per_second": {"r²SCAN": -12.1, "HSE06": -12.3, "DD-PBE0": -12.3, "HISS": -13.9, "HSE06, relaxed": -12.3}, "range_in_decades": 1.9}, "250 °C": {"prefactor_THz": 19.0, "log10_of_the_rate_per_second": {"r²SCAN": -4.8, "HSE06": -4.9, "DD-PBE0": -4.9, "HISS": -6.1, "HSE06, relaxed": -5.0}, "range_in_decades": 1.3}, "400 °C": {"prefactor_THz": 20.0, "log10_of_the_rate_per_second": {"r²SCAN": -0.7, "HSE06": -0.8, "DD-PBE0": -0.9, "HISS": -1.8, "HSE06, relaxed": -0.9}, "range_in_decades": 1.0}}, "notes": ["Much of the cell rearranges on the way, so its barrier and prefactor may depend strongly on the cell's size."]}], "barriers_of_the_other_hops_that_were_found,_in_r²SCAN_at_the_lower_cutoff_eV": [2.5, 2.94, 3.46], "notes": ["While its hops were searched, it settled 0.21 eV under the first search's lowest form, in r²SCAN, and they start from there.", "r²SCAN's search also met a minimum 0.12 eV under the start, with the defect 3.0 Å away and 19 of the atoms moved by over 0.5 Å. That may be a gain of the film's own."]}], "note_on_the_runs": "A run of rough relaxations has up to four, with the time of all and the steps of the longest.", "run_times": ["rough r²SCAN relaxations of a search, in our DFT code, 15 runs (168 atoms): 341 to 2,266 s each on 4 vCPUs (AMD EPYC, Intel Xeon).", "rough r²SCAN bands, with their saddles and descents, in our DFT code, 33 runs (168 atoms): 205 to 8,604 s each on 4 vCPUs (AMD EPYC, Intel Xeon).", "r²SCAN saddle search and single point, in our DFT code (168 atoms): 262 s on 8 vCPUs (AMD EPYC).", "single points in HSE06, DD-PBE0, HISS, with the search for lower states, in our DFT code, 2 runs (168 atoms): 50 to 58 s each on one H100.", "HSE06 saddle search and single point, in our DFT code (168 atoms): 27 s on one H100.", "r²SCAN relaxation and single point, in our DFT code (168 atoms): 294 s on 8 vCPUs (Intel Xeon).", "HSE06 relaxation and single point, in our DFT code (168 atoms): 31 s on one H100.", "the whole cell's rough r²SCAN force constants, by finite differences, in our DFT code, 2 runs (168 atoms): 195 to 197 s each on one H100."]}